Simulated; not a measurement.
{"formula": "Rh4CuAl3", "space_group": "R-3m", "property": "plasma frequency and Fermi velocity", "method": {"name": "r²SCAN", "program": "The DFT code and BoltzTraP2 26.3.1", "known_error": "In our tests on 28 metals, its plasma frequencies missed the measured ones by 13% in the median and were mostly too high, most of all in the magnets Fe and FeSn, at 1.7 and 2.6 times the measured."}, "notes": ["BoltzTraP2 interpolated the bands from 213 irreducible k-points. The sums over the Fermi surface are at 300 K, without spin–orbit coupling. The plasma frequency is Drude's, unscreened. All electrons are taken to have one mean free path λ, which isn't calculated. Correlations that make electrons heavier are left out."], "values": {"plasma_frequency_eV": 5.02, "rms_fermi_velocity_1e5_m_per_s": 6.15, "resistivity_times_mean_free_path_1e-16_ohm_m2": 12.5, "lowest_plasma_frequency_eV": 4.53, "highest_plasma_frequency_eV": 5.25, "resistivity_times_mean_free_path_along_best_axis_1e-16_ohm_m2": 11.7, "resistivity_times_mean_free_path_along_worst_axis_1e-16_ohm_m2": 14.5}, "structure": {"cell": {"a": 4.191, "c": 20.577}, "sites": [["Rh", "6c", 0, 0, 0.1265], ["Rh", "6c", 0, 0, 0.377], ["Cu", "3a", 0, 0, 0], ["Al", "3b", 0, 0, 0.5], ["Al", "6c", 0, 0, 0.2526]], "relaxed_in": "r²SCAN", "starting_structure": "a guess, made by putting other elements into another crystal's structure, and relaxing or resizing it with learned potentials"}, "ground_state": {"method": "r²SCAN", "program": "dft", "energy_above_hull_meV_per_atom": 0, "magnetic_order": "none"}, "notes_on_the_results": {"notes": ["The plasma frequency is 5.25 eV in the ab plane and 4.53 along c, with a root mean square of 5.02. On their own k-mesh, these sums have 0.33 states per eV and atom at the Fermi level.", "The resistivity times λ is 11.7 × 10⁻¹⁶ Ω m² in the ab plane and 14.5 along c, with a harmonic mean of 12.5."]}, "run_times": {"this_property": ["r²SCAN single point with band energies, 2 runs (8 atoms, 500 k-points): 13 s (bands at 213 k-points) and 14 s (bands at 98 k-points) on 4 vCPUs (AMD EPYC).", "r²SCAN single point with band energies (8 atoms, 500 k-points, bands at 320 k-points): 10 s on 16 vCPUs (AMD EPYC).", "BoltzTraP2, band interpolation and Boltzmann transport, 2 runs (8 atoms, 5 bands): 9 s (98 irreducible k-points) and 11 s (213 irreducible k-points) on 4 vCPUs (AMD EPYC).", "Together these used 5.8 vCPU-minutes."]}}